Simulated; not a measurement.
{"series": "Wet etching by HF with H₃O⁺, with 3 further water molecules: Si–SiH₃, with H or F on the centre", "what_changes": "the number of F groups on the centre", "about": "These values are gathered from the members' own records, and the series may have further members that aren't given here. A pair of members is compared in the methods that have both. The methods disagree on it if two put it in opposite orders, each by more than any stated margin, and it's otherwise too close to tell if one is within that margin. Signs are counted likewise. A percentage is null where the mean size is within the margin. Agreement between methods doesn't show that they're right.", "quantities": [{"quantity": "the free-energy barrier at 25 °C, in kJ/mol, as the largest rise from the separate reactants, their complex or an intermediate", "methods_and_checks": ["Each cluster is a free molecule, whose name gives the bond that breaks after a dash, or as atoms 1 and 2 of its SMILES, and one step's rate isn't a film's etch rate. The functionals' values are def2-TZVPD single points by PySCF 2.15.1, in SMD water unless another continuum is named, on B3LYP-D4's structures, which a learned potential proposed, and with B3LYP-D4's vibrations. Any CCSD(T) is Psi4 1.11's DLPNO, with MP2's correction to the basis limit and ωB97M-V's solvation. The separate reactants are the cluster alone, and the etchant with its waters, each at 1 mol/L but for water, which is pure. Every method's barrier is along the path whose top is the lowest found by ωB97M-V, though it may start from a minimum beside that path, and every method's highest free energy is on that same path, which needn't be the lowest by the other methods. These calculations missed their check against measurements. ωB97M-V's barriers are 13 kJ/mol (17%) off on average for molecules in water, and order 49 of 53 clearly different pairs rightly, but its differences are about as far off as the measured ones are large. Against films' etch rates it's 27 kJ/mol (30%) off for Si, Ge and their compounds, and 44 (54%) too low for metals' oxides. It orders only 24 of 35 clear pairs of films rightly, and wrongly makes nitride faster than silica in dilute HF, and Ge slower than Si in H₂O₂.", "The etchant's parts start together, and the cost of bringing them together from a dilute bath is left out."], "members": [{"member": "SiH₃–SiH₃", "note": "Direct. Its zero leaves out the coming together of HF and H₃O⁺ from a dilute bath, whose free energy is +21 kJ/mol by ωB97M-V at 1 mol/L, from three waters round each.", "ωB97M-V": 134.5, "PBE0-D3(BJ)": 135.4, "r²SCAN-D4": 133.5, "LC-ωPBE-D3(BJ)": 147.2, "CCSD(T)": 145.3, "ωB97M-V in C-PCM": 155.9}, {"member": "SiH₂F–SiH₃", "note": "Associative. Its zero leaves out the coming together of HF and H₃O⁺ from a dilute bath, whose free energy is +21 kJ/mol by ωB97M-V at 1 mol/L, from three waters round each.", "ωB97M-V": 115.5, "PBE0-D3(BJ)": 119.7, "r²SCAN-D4": 115.4, "LC-ωPBE-D3(BJ)": 133.2, "CCSD(T)": 125.4, "ωB97M-V in C-PCM": 146.5}, {"member": "SiHF₂–SiH₃", "note": "Associative. Its zero leaves out the coming together of HF and H₃O⁺ from a dilute bath, whose free energy is +21 kJ/mol by ωB97M-V at 1 mol/L, from three waters round each.", "ωB97M-V": 110.2, "PBE0-D3(BJ)": 115.4, "r²SCAN-D4": 107.9, "LC-ωPBE-D3(BJ)": 130.4, "CCSD(T)": 119.5, "ωB97M-V in C-PCM": 138.1}, {"member": "SiF₃–SiH₃", "note": "Associative. Its zero leaves out the coming together of HF and H₃O⁺ from a dilute bath, whose free energy is +21 kJ/mol by ωB97M-V at 1 mol/L, from three waters round each.", "ωB97M-V": 135.5, "PBE0-D3(BJ)": 142.3, "r²SCAN-D4": 130.1, "LC-ωPBE-D3(BJ)": 157.6, "CCSD(T)": 143.9, "ωB97M-V in C-PCM": 163.9}], "agreement": {"margin": 4.0, "all methods": {"on_each_member's_sign": {"agree": 4, "disagree": 0}, "on_each_pair's_order": {"agree": 4, "disagree": 0, "too_close_to_tell": 2}}, "PBE0-D3(BJ) against ωB97M-V": {"on_each_member's_sign": {"agree": 4, "disagree": 0}, "on_each_pair's_order": {"agree": 5, "disagree": 0, "too_close_to_tell": 1}, "mean_difference": 4.28, "mean_absolute_difference_as_percent_of_the_mean_size": 3.4, "mean_absolute_difference_in_changes_between_members_as_percent_of_their_mean_size": 19.7}, "r²SCAN-D4 against ωB97M-V": {"on_each_member's_sign": {"agree": 4, "disagree": 0}, "on_each_pair's_order": {"agree": 5, "disagree": 0, "too_close_to_tell": 1}, "mean_difference": -2.2, "mean_absolute_difference_as_percent_of_the_mean_size": 1.8, "mean_absolute_difference_in_changes_between_members_as_percent_of_their_mean_size": 18.1}, "LC-ωPBE-D3(BJ) against ωB97M-V": {"on_each_member's_sign": {"agree": 4, "disagree": 0}, "on_each_pair's_order": {"agree": 4, "disagree": 0, "too_close_to_tell": 2}, "mean_difference": 18.2, "mean_absolute_difference_as_percent_of_the_mean_size": 14.7, "mean_absolute_difference_in_changes_between_members_as_percent_of_their_mean_size": 32.3}, "CCSD(T) against ωB97M-V": {"on_each_member's_sign": {"agree": 4, "disagree": 0}, "on_each_pair's_order": {"agree": 5, "disagree": 0, "too_close_to_tell": 1}, "mean_difference": 9.6, "mean_absolute_difference_as_percent_of_the_mean_size": 7.7, "mean_absolute_difference_in_changes_between_members_as_percent_of_their_mean_size": 8.2}, "ωB97M-V in C-PCM against ωB97M-V": {"on_each_member's_sign": {"agree": 4, "disagree": 0}, "on_each_pair's_order": {"agree": 5, "disagree": 0, "too_close_to_tell": 1}, "mean_difference": 27.2, "mean_absolute_difference_as_percent_of_the_mean_size": 21.9, "mean_absolute_difference_in_changes_between_members_as_percent_of_their_mean_size": 30.9}}}, {"quantity": "the path's highest free energy above the separate reactants at 25 °C, in kJ/mol", "methods_and_checks": ["Each cluster is a free molecule, whose name gives the bond that breaks after a dash, or as atoms 1 and 2 of its SMILES, and one step's rate isn't a film's etch rate. The functionals' values are def2-TZVPD single points by PySCF 2.15.1, in SMD water unless another continuum is named, on B3LYP-D4's structures, which a learned potential proposed, and with B3LYP-D4's vibrations. Any CCSD(T) is Psi4 1.11's DLPNO, with MP2's correction to the basis limit and ωB97M-V's solvation. The separate reactants are the cluster alone, and the etchant with its waters, each at 1 mol/L but for water, which is pure. Every method's barrier is along the path whose top is the lowest found by ωB97M-V, though it may start from a minimum beside that path, and every method's highest free energy is on that same path, which needn't be the lowest by the other methods. These calculations missed their check against measurements. ωB97M-V's barriers are 13 kJ/mol (17%) off on average for molecules in water, and order 49 of 53 clearly different pairs rightly, but its differences are about as far off as the measured ones are large. Against films' etch rates it's 27 kJ/mol (30%) off for Si, Ge and their compounds, and 44 (54%) too low for metals' oxides. It orders only 24 of 35 clear pairs of films rightly, and wrongly makes nitride faster than silica in dilute HF, and Ge slower than Si in H₂O₂.", "The etchant's parts start together, and the cost of bringing them together from a dilute bath is left out."], "members": [{"member": "SiH₃–SiH₃", "ωB97M-V": 134.5, "PBE0-D3(BJ)": 135.4, "r²SCAN-D4": 133.5, "LC-ωPBE-D3(BJ)": 147.2, "CCSD(T)": 145.3, "ωB97M-V in C-PCM": 155.9}, {"member": "SiH₂F–SiH₃", "ωB97M-V": 115.5, "PBE0-D3(BJ)": 119.7, "r²SCAN-D4": 115.4, "LC-ωPBE-D3(BJ)": 133.2, "CCSD(T)": 125.4, "ωB97M-V in C-PCM": 146.5}, {"member": "SiHF₂–SiH₃", "ωB97M-V": 110.2, "PBE0-D3(BJ)": 115.4, "r²SCAN-D4": 107.9, "LC-ωPBE-D3(BJ)": 130.4, "CCSD(T)": 119.5, "ωB97M-V in C-PCM": 138.1}, {"member": "SiF₃–SiH₃", "ωB97M-V": 135.5, "PBE0-D3(BJ)": 142.3, "r²SCAN-D4": 130.1, "LC-ωPBE-D3(BJ)": 157.6, "CCSD(T)": 143.9, "ωB97M-V in C-PCM": 163.9}], "agreement": {"margin": 4.0, "all methods": {"on_each_member's_sign": {"agree": 4, "disagree": 0}, "on_each_pair's_order": {"agree": 4, "disagree": 0, "too_close_to_tell": 2}}, "PBE0-D3(BJ) against ωB97M-V": {"on_each_member's_sign": {"agree": 4, "disagree": 0}, "on_each_pair's_order": {"agree": 5, "disagree": 0, "too_close_to_tell": 1}, "mean_difference": 4.28, "mean_absolute_difference_as_percent_of_the_mean_size": 3.4, "mean_absolute_difference_in_changes_between_members_as_percent_of_their_mean_size": 19.7}, "r²SCAN-D4 against ωB97M-V": {"on_each_member's_sign": {"agree": 4, "disagree": 0}, "on_each_pair's_order": {"agree": 5, "disagree": 0, "too_close_to_tell": 1}, "mean_difference": -2.2, "mean_absolute_difference_as_percent_of_the_mean_size": 1.8, "mean_absolute_difference_in_changes_between_members_as_percent_of_their_mean_size": 18.1}, "LC-ωPBE-D3(BJ) against ωB97M-V": {"on_each_member's_sign": {"agree": 4, "disagree": 0}, "on_each_pair's_order": {"agree": 4, "disagree": 0, "too_close_to_tell": 2}, "mean_difference": 18.2, "mean_absolute_difference_as_percent_of_the_mean_size": 14.7, "mean_absolute_difference_in_changes_between_members_as_percent_of_their_mean_size": 32.3}, "CCSD(T) against ωB97M-V": {"on_each_member's_sign": {"agree": 4, "disagree": 0}, "on_each_pair's_order": {"agree": 5, "disagree": 0, "too_close_to_tell": 1}, "mean_difference": 9.6, "mean_absolute_difference_as_percent_of_the_mean_size": 7.7, "mean_absolute_difference_in_changes_between_members_as_percent_of_their_mean_size": 8.2}, "ωB97M-V in C-PCM against ωB97M-V": {"on_each_member's_sign": {"agree": 4, "disagree": 0}, "on_each_pair's_order": {"agree": 5, "disagree": 0, "too_close_to_tell": 1}, "mean_difference": 27.2, "mean_absolute_difference_as_percent_of_the_mean_size": 21.9, "mean_absolute_difference_in_changes_between_members_as_percent_of_their_mean_size": 30.9}}}]}